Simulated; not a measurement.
{"subject": "Segregation of N to the Σ19 (116)[1-10] symmetric tilt boundary of W (bcc)", "series": ["Guests at the Σ19 (116)[1-10] symmetric tilt boundary of W (bcc), in which the guest changes", "N at the grain boundaries of W (bcc), in which the boundary changes", "N at the Σ19 (116)[1-10] symmetric tilt boundary of bcc metals, in which the host changes"], "method": "Plane-wave PAW r²SCAN, at a cutoff of 510 eV, with no spin–orbit coupling, zero-point energy or entropy. The periodic cell has 100 sites and one guest for every 0.62 nm² of the boundary, 8.2 Å from its images. Its size is fixed, and its second boundary, whose atoms are held, is 13.2 Å away. The learned potential PET-MAD proposed forms at the boundary from 78 starts. r²SCAN relaxed 7 of those forms, mostly the likeliest to be lowest. The perfect crystal, in a cell of 128 sites, was searched likewise. The starts had the guest both on sites and in holes, and an atom that it replaces goes to the perfect crystal. A guest beside a vacancy wasn't tried, and a large one may lie lower there. Relaxations ran to 0.015 eV/Å, looser than the program's default, on 6 k-points with a Gaussian smearing of 0.25 eV. Each energy is a single point on 33 k-points, at a smearing of 0.15 eV, with a search for lower electronic states, extrapolated to no smearing. In those the program solves a few k-points and interpolates to the rest, which isn't its default, and the search's trials take a coarser mesh. The other cells' meshes are about as dense. The other methods are such single points on r²SCAN's lowest structures, scaled to their own volume of W: PBEsol (480 eV, lengths × 0.9952) and RPBE (480 eV, lengths × 1.0091). Neighbours are an element's atoms up to 1.25 times as far as its nearest. A segregation energy is a form's energy less that of the guest's lowest form in the perfect crystal, so a negative one means that the boundary binds it. Whether the guest would dissolve or precipitate isn't tested.", "known_errors": "In our tests on 14 cases in metals, twice the area moved the lowest segregation energy by 0.04 eV on average (6% of the mean size, and at most 0.20 eV), and the change in the work of separation by 0.05 eV on average (5% of the mean size, and at most 0.39 eV). Harder searches on other potentials found a form over 0.05 eV lower, in the bulk or at the boundary, in none of 40 random cases, and on the faces in 1 of 40.", "lab_check": "This sort missed its lab check, of segregation energies in metals. Differences between guests' enthalpies in one metal were off by 0.43 eV, or 139% of their measured size. The median of three of our higher-energy boundaries stood for a polycrystal. Ours is the lowest site's energy at 0 K, while a measurement is made hot, and averages over many sites.", "clean_boundary": {"method": "r²SCAN", "crystal": "bcc", "sigma": 19, "disorientation_deg": 26.53, "energy_J_m2": 2.741, "excess_volume_A": 0.34, "work_of_separation_J_m2": 5.56, "roomiest_hole_radius_A": 2.26, "roomiest_hole_radius_in_the_bulk_A": 1.77, "repeat_in_coincidence_cells": 1, "found_by": "A search of 2,143 trials on interatomic potentials, ranked by the learned PET-MAD, varied the grains' slide, the boundary's number of atoms and its repeat, at the crystal's composition. r²SCAN relaxed the lowest candidates, and this is the lowest of those that ended soundly, or the simplest that ties with it."}, "in_the_perfect_crystal": [{"form": "interstitial", "r²SCAN": {"nearest_site_of_the_clean_cell_A": 1.58, "guest_to_neighbours_A": {"W": [1.91, 1.91, 2.21, 2.21, 2.21, 2.21]}, "guest_Voronoi_volume_A3": 9.4, "largest_move_of_the_host_A": 0.33, "guest_Bader_charge_e": -1.66}}, {"form": "in place of W", "r²SCAN": {"site_without_the_guest": {"neighbours": "14 W at a mean 2.92 Å", "Voronoi_volume_A3": 15.9}, "guest_off_that_site_A": 1.36, "guest_to_neighbours_A": {"W": [2.04, 2.14, 2.14, 2.14, 2.14]}, "guest_Voronoi_volume_A3": 13.1, "largest_move_of_the_host_A": 0.23, "guest_Bader_charge_e": -1.5, "above_the_lowest_eV": 0.93}}], "at_the_boundary": [{"form": "interstitial, 0.6 Å from the plane", "such_places_per_nm2": 6.46, "r²SCAN": {"nearest_site_of_the_clean_cell_A": 1.89, "guest_to_neighbours_A": {"W": [2.05, 2.06, 2.07, 2.14, 2.15]}, "guest_Voronoi_volume_A3": 11.9, "largest_move_of_the_host_A": 0.19, "guest_Bader_charge_e": -1.53, "segregation_energy_eV": -2.78}}, {"form": "interstitial, 0.3 Å from the plane", "such_places_per_nm2": 6.46, "r²SCAN": {"nearest_site_of_the_clean_cell_A": 1.86, "guest_to_neighbours_A": {"W": [1.95, 1.96, 2.02, 2.04]}, "guest_Voronoi_volume_A3": 12.7, "largest_move_of_the_host_A": 0.15, "guest_Bader_charge_e": -1.5, "segregation_energy_eV": -2.64}}, {"form": "interstitial, on the plane", "such_places_per_nm2": 6.46, "r²SCAN": {"nearest_site_of_the_clean_cell_A": 1.82, "guest_to_neighbours_A": {"W": [2.02, 2.03, 2.09, 2.19, 2.19]}, "guest_Voronoi_volume_A3": 12.0, "largest_move_of_the_host_A": 0.23, "guest_Bader_charge_e": -1.52, "segregation_energy_eV": -2.57}}, {"form": "interstitial, 1.6 Å from the plane", "such_places_per_nm2": 6.46, "r²SCAN": {"nearest_site_of_the_clean_cell_A": 1.44, "guest_to_neighbours_A": {"W": [2.07, 2.08, 2.08, 2.1, 2.12]}, "guest_Voronoi_volume_A3": 11.9, "largest_move_of_the_host_A": 1.09, "guest_Bader_charge_e": -1.53, "segregation_energy_eV": -2.54}}, {"form": "interstitial, 2.3 Å from the plane", "such_places_per_nm2": 3.23, "r²SCAN": {"nearest_site_of_the_clean_cell_A": 1.28, "guest_to_neighbours_A": {"W": [2.13, 2.14, 2.14, 2.2, 2.2, 2.29]}, "guest_Voronoi_volume_A3": 10.7, "largest_move_of_the_host_A": 0.86, "guest_Bader_charge_e": -1.62, "segregation_energy_eV": -2.48}}, {"form": "interstitial, 0.6 Å from the plane", "such_places_per_nm2": 3.23, "r²SCAN": {"nearest_site_of_the_clean_cell_A": 2.01, "guest_to_neighbours_A": {"W": [2.07, 2.13, 2.13, 2.17, 2.19]}, "guest_Voronoi_volume_A3": 10.9, "largest_move_of_the_host_A": 0.21, "guest_Bader_charge_e": -1.57, "segregation_energy_eV": -2.43}}], "lowest_form": {"segregation_energy_eV": {"r²SCAN": -2.78, "PBEsol": -2.69, "RPBE": -2.57}, "agreement": "The methods agree on the sign. In r²SCAN, PBEsol and RPBE the boundary binds the guest. They span 0.21 eV, or 8% of the largest."}, "cohesion": {"method": "The cell is parted at the weakest cut that was found for the clean boundary (others may be as weak) by 13 Å of vacuum, with a dipole correction, and relaxed. The change in the work of separation is the guest's energy on the faces less that in its lowest form at the boundary (Rice and Wang's measure), so a positive one strengthens it and a negative one embrittles it. This is ideal brittle parting, with no plasticity, and it matters only as far as the guest gathers there. r²SCAN relaxed 5 of the potential's forms on the faces.", "lab_check": "This sort passed its lab check, of the sign of a guest's effect on cohesion in metals. Most of those measurements are loose, and the size of the change is unchecked.", "doubts": ["Some of these results are doubtful; see the notes after them."], "with_the_guest_in_its_lowest_form_on_or_just_under_either_face": {"form": "added, in the outermost plane of a face", "r²SCAN": {"guest_to_neighbours_A": {"W": [2.14, 2.15, 2.15, 2.2, 2.33]}, "largest_move_of_the_host_A": 0.28, "guest_Bader_charge_e": -1.52, "change_in_work_function_eV": -0.14, "segregation_energy_eV": -3.89}, "change_in_work_of_separation_eV_per_guest": {"r²SCAN": -1.1, "PBEsol": -1.07, "RPBE": -1.09}, "at_this_coverage": {"r²SCAN": {"J_m2": -0.28, "percent_of_the_clean_work": -5.1}}, "agreement": "The methods agree on the sign. In r²SCAN, PBEsol and RPBE it lowers the work of separation of the boundary. They span 0.03 eV, or 3% of the largest."}, "with_the_guest_left_where_that_cut_finds_it": {"form": "added, 0.3 Å beyond the outermost plane of a face", "r²SCAN": {"guest_to_neighbours_A": {"W": [1.91, 1.94, 2.16]}, "largest_move_of_the_host_A": 0.3, "guest_Bader_charge_e": -1.35, "change_in_work_function_eV": 0.06, "segregation_energy_eV": -3.08}, "change_in_work_of_separation_eV_per_guest": {"r²SCAN": -0.29, "PBEsol": -0.25, "RPBE": -0.49}, "at_this_coverage": {"r²SCAN": {"J_m2": -0.08, "percent_of_the_clean_work": -1.3}}, "agreement": "The methods agree on the sign. In r²SCAN, PBEsol and RPBE it lowers the work of this parting, which isn't the easiest. They span 0.24 eV, or 49% of the largest."}, "notes_on_the_results": {"doubts": ["In r²SCAN, on the faces, the cell without the guest is magnetic, which may be an artefact."]}}, "structure": {"about": "The lowest form at the boundary, relaxed in r²SCAN, in Å, from the guest outwards. The boundary is normal to z.", "cell": [[4.482, 6.907, 0.0], [-4.482, 6.907, 0.0], [0.0, 0.0, 26.375]], "atoms": "N 0.00 0.00 0.00; W 1.29 1.22 1.04; W -0.88 -1.55 -1.03; W 1.44 -1.45 0.33; W -0.90 -0.89 1.72; W -0.88 1.06 -1.65; W 1.38 -1.21 -2.47; W -0.91 1.62 2.69; W -3.16 -1.30 0.34; W -0.89 3.30 0.54; W -3.14 1.25 1.09; W 1.35 -0.58 3.24; W 1.37 3.19 -1.08; W -0.91 -3.62 0.54; W 1.36 1.35 -3.25; W -0.88 -0.82 -3.88; W 3.59 1.04 -1.63; W 1.33 -3.19 2.20; W 3.59 -0.91 1.75; W -3.11 -1.17 -2.43; W 1.35 -3.76 -1.07; W 1.35 3.74 2.18; W -0.88 -3.45 -2.81; W -3.14 -0.57 3.25; W -0.87 3.48 -2.82; W -3.12 1.35 -3.27; W -0.90 -2.78 3.71; W -0.90 -0.23 4.74; W 1.35 1.95 4.22; W -0.88 1.70 -4.85; W 3.60 -0.82 -3.90; W 1.36 -3.04 -4.35; W -0.87 5.36 -1.05; W 1.36 -0.47 -5.41; W -3.14 1.95 4.24; W -0.89 4.13 3.72; W 1.34 -2.41 5.26; W 3.58 -0.22 4.76; W 1.36 3.87 -4.35; W -0.90 -5.32 2.66; W -3.12 -0.47 -5.40; W -0.89 2.32 5.77; W 1.35 0.13 6.28; W -0.88 -2.67 -5.90; W 1.36 2.06 -6.39; W -0.88 -0.12 -6.92; W -3.14 0.13 6.29; W 1.35 4.50 5.26; W -0.89 -2.04 6.81; W -0.88 -5.21 -4.85; W -0.88 4.24 -5.90; W -3.12 2.06 -6.40; W -0.90 -4.59 5.77; W 3.60 -0.12 -6.92; W -0.89 0.49 7.80; W 1.35 2.68 7.31; W 1.36 -2.30 -7.44; W -0.88 2.42 -7.95; W -0.89 4.86 6.81; W 1.35 -4.22 7.31; W 1.36 0.24 -8.45; W 3.59 0.49 7.80; W 1.35 -1.68 8.36; W 1.36 4.60 -7.44; W -3.12 0.24 -8.45; W -3.13 -1.68 8.36; W -0.88 -4.49 -7.94; W -0.88 -1.95 -8.98; W -0.89 3.06 8.85; W 1.35 0.84 9.30; W -0.89 -3.85 8.85; W -3.13 0.84 9.30; W 1.35 2.79 -9.49; W -0.89 0.58 -9.95; W -0.89 -1.33 9.95; W -0.88 4.96 -8.98; W 1.36 -4.12 -9.49; W 3.60 0.58 -9.95; W 3.59 -1.33 9.95; W 1.35 -1.59 -10.55; W -0.89 1.20 10.75; W 1.35 -3.45 10.40; W 1.35 3.46 10.39; W -3.13 -1.59 -10.55; W 3.59 1.20 10.75; W -0.89 3.17 -11.03; W 1.35 0.92 -11.47; W -0.89 -3.74 -11.03; W 1.35 -1.02 11.58; W -3.13 0.92 -11.47; W -3.13 -1.02 11.58; W -0.89 -1.26 -12.11; W 1.35 1.57 12.15; W -0.89 -3.14 12.13; W -3.13 1.57 12.15; W 3.59 -1.26 -12.11; W -0.89 3.76 12.13; W -0.89 1.29 -12.86; W 1.35 -3.30 -12.65; W 1.35 3.60 -12.65; W 3.59 1.29 -12.86"}, "run_times": ["relaxations with the learned potential PET-MAD, which propose the guest's sites, 4 runs (100 to 128 atoms): 81 to 212 s each on 16 vCPUs (AMD EPYC).", "r²SCAN relaxation, 24 runs (99 to 129 atoms): 126 to 1,685 s each on 8 vCPUs (AMD EPYC, AMD EPYC 9755, Intel Xeon, Intel Xeon 6975P-C).", "r²SCAN single point, with a search for lower electronic states, in the DFT code, 9 runs (101 to 129 atoms): 356 to 1,321 s each on 16 vCPUs (AMD EPYC, AMD EPYC 9755, Intel Xeon, Intel Xeon 6975P-C).", "PBEsol stresses of the perfect crystal, for its lattice, in the DFT code (1 atoms): 4 s on 16 vCPUs (AMD EPYC).", "PBEsol single point, with a search for lower electronic states, in the DFT code, 4 runs (100 to 129 atoms): 17 to 44 s each on one H100.", "PBEsol single point, with a search for lower electronic states, in the DFT code, 3 runs (100 to 128 atoms): 142 to 443 s each on 16 vCPUs (AMD EPYC 9755, Intel Xeon, Intel Xeon 6975P-C).", "RPBE stresses of the perfect crystal, for its lattice, in the DFT code (1 atoms): 5 s on 16 vCPUs (AMD EPYC).", "RPBE single point, with a search for lower electronic states, in the DFT code, 5 runs (100 to 129 atoms): 15 to 44 s each on one H100.", "r²SCAN single point, with a search for lower electronic states, in the DFT code, 5 runs (100 to 101 atoms): 37 to 150 s each on one H100.", "RPBE single point, with a search for lower electronic states, in the DFT code, 2 runs (100 to 101 atoms): 395 to 462 s each on 16 vCPUs (AMD EPYC 9755, Intel Xeon 6975P-C)."]}